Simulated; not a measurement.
{"material": "P6₃mc CdS(11-20) on C2/m MgV₂O₆(001)", "family": "junctions of semiconductors and insulators", "design": {"substrate": "MgV2O6", "film": "CdS", "fit": 1}, "method": "One abrupt interface between two stoichiometric slabs in vacuum, at 0 K, with the film strained to the substrate. Indices are on the axes of each space group's standard setting. Each crystal was relaxed beforehand in r²SCAN+rVV10 in VASP. The learned potential PET-MAD ranked its faces and endings, and with D3 chose the arrangement, and but for magnetic metals and some other magnets set the film's thinning and inner displacements and each slab's far face, which DFT holds as they are. r²SCAN+rVV10 in our DFT code (PAW, 480 eV, dipole correction) relaxed up to 6 Å on each side of the interface, and the same atoms of each slab alone, for up to three pairs of endings. The values are those of the pair with the highest work of separation less the cost of its two cuts, which is the potential's less what the bare slabs gain in DFT. Band edges are those of the unstrained bulk crystals in HSE06, plus any spin–orbit shift from r²SCAN in VASP, lined up by the atoms' potentials in each slab's middle, and followed to the interface along any field there.", "check_against_measurements": {"summary": "The valence offsets were compared with published measurements on 103 pairs, whatever face was measured, and the conduction offsets on 40, many of them derived from measured gaps. They were 0.91 and 0.93 eV off (root mean square). Half of the valence offsets were within 0.38 eV, but 19 missed by over 1 eV, and the worst by 3.9 eV. Sorted afterwards, those with a face that is said to be made neutral by a partly filled plane, or with a warning of a field, did no better than predicting no change, and those with a gap of over 6 eV were about 1.2 eV off. The work and the dipole are unchecked. About a fifth of the library was added after this comparison: most of its magnets, ordered alloys and semimetals, every crystal of over 24 atoms, and those with Pr, Nd or a noble gas.", "properties": {"valence offset": {"bar": "missed, with a mean error in a change of 0.92 eV, against a bar of 0.35 and 1.76 for predicting no change", "least_change_taken_as_resolved": "0.95 eV"}, "conduction offset": {"bar": "missed, with a mean error in a change of 0.70 eV, against a bar of 0.35 and 1.42 for predicting no change", "least_change_taken_as_resolved": "0.95 eV"}}}, "known_limit": "Our DFT code often warns that a k-mesh, which is shifted off Γ, lacks the crystal's symmetry. For 107 bulk crystals with that warning, the HSE06 gaps were within 0.1 eV of VASP's. Its effect on the slabs is untested.", "warnings": ["Nothing tests how far the two crystals would react in time, or whether this interface could be grown. Other faces, endings or oxygen contents can give very different values."], "substrate": {"formula": "MgV2O6", "space_group": "C2/m", "lattice_lengths_A": [9.242, 3.469, 6.634], "face": "(001)", "cells_in_the_ending": 1, "outer_planes_before_relaxing": "O, V at 0.5 Å, O at 0.9 Å, O at 2.0 Å", "on_the_relaxed_bare_face": "each element's outermost atom lies at a depth of 0.0 Å for O, 0.6 Å for V and 2.8 Å for Mg", "hse06_gap_eV": 3.98, "r2scan_rvv10_gap_without_spin_orbit_coupling_eV": 2.85, "spin_orbit_coupling_included": false, "bare_ionisation_energy_eV": 8.02, "bare_electron_affinity_eV": 4.04}, "film": {"formula": "CdS", "space_group": "P6_3mc", "lattice_lengths_A": [4.149, 4.149, 6.761], "face": "(11-20)", "cells_in_the_ending": 1, "outer_planes_before_relaxing": "Cd₂S₂, Cd₂S₂ at 2.1 Å", "on_the_relaxed_bare_face": "each element's outermost atom lies at a depth of 0.0 Å for S and 0.6 Å for Cd", "note": "The lattice lengths are the unstrained crystal's, and the bare levels the strained film's.", "hse06_gap_eV": 2.19, "r2scan_rvv10_gap_without_spin_orbit_coupling_eV": 1.59, "spin_orbit_coupling_included": true, "bare_ionisation_energy_eV": 6.68, "bare_electron_affinity_eV": 4.49}, "fit": "2 cells of CdS(11-20) on 6 of MgV₂O₆(001), with [1-10-1] along [1-50], in 96.2 Å² and 234 atoms; the film is strained by +3.0% and −3.9% in the plane and +0.4% along its normal", "values": {"valence_offset_eV": 1.22, "conduction_offset_eV": -0.57, "work_of_separation_J_per_m2": 0.4, "shortest_distance_across_A": 2.27, "interface_dipole_eV": -0.12, "alignment": "straddling (type I), with the lower conduction edge in CdS and the higher valence edge in CdS"}, "standard_errors": {}, "definitions": {"valence_offset_eV": "The film's valence edge less the substrate's.", "conduction_offset_eV": "The film's conduction edge less the substrate's.", "work_of_separation_J_per_m2": "The energy to part the interface into two relaxed slabs, with the film still strained.", "shortest_distance_across_A": "The shortest distance between an atom of the substrate and one of the film.", "interface_dipole_eV": "How far joining raises the film's levels against the substrate's, from where a common vacuum level puts them."}, "search": ["the learned potential PET-MAD, with D3's dispersion, relaxed 32 placings, and has a work of separation of 0.38 J/m² for this one", "MgV₂O₆ ends, before relaxing and in one cell of its face, in O, V at 0.5 Å, O at 0.9 Å, O at 2.0 Å", "CdS ends, before relaxing and in one cell of its face, in Cd₂S₂, Cd₂S₂ at 2.1 Å"], "other_endings": [], "bonding": "shortest distance across 2.27 Å (Cd–O, the film's atom first); contacts within 1.17 times their covalent radii and 0.7 Å of both atoms' shortest: Cd–O 2.1 per nm² at 2.27–2.33 Å, S–V 2.1 per nm² at 2.52–2.59 Å", "structure": {"cell_A": [[8.672, 4.621, 0.0], [-3.469, 9.242, 0.0], [0.0, 0.0, 50.4]], "symbols": "O V O O Mg O O V O O V O O Mg O O V O O V O O Mg O O V O O V O O Mg O O V O O V O O Mg O O V O O V O O Mg O O V O O V O O Mg O O V O O V O O Mg O O V O O V O O Mg O O V O O V O O Mg O O V O O V O O Mg O O V O O V O O Mg O O V O O V O O Mg O O V O O V O O Mg O O V O O V O O Mg O O V O O V O O Mg O O V O O V O O Mg O O V O O V O O Mg O O V O Cd Cd S S Cd Cd S S Cd Cd S S Cd Cd S S Cd Cd S S Cd Cd S S Cd Cd S S Cd Cd S S Cd Cd S S Cd Cd S S Cd Cd S S Cd Cd S S Cd Cd S S Cd Cd S S Cd Cd S S Cd Cd S S Cd Cd S S Cd Cd S S", "substrate_atoms": 162, "positions_from_the_learned_potential_A": [[0.0, 5.67, 6.89], [1.74, 5.91, 7.54], [1.74, 7.46, 8.02], [1.74, 4.99, 8.94], [1.73, 8.56, 9.7], [0.0, 7.42, 10.41], [0.0, 4.98, 11.44], [0.0, 6.6, 11.85], [1.73, 6.85, 12.4], [-0.0, 8.28, 13.14], [1.73, 8.55, 13.68], [-0.0, 5.56, 14.07], [1.73, 7.72, 15.13], [0.0, 6.58, 15.81], [1.73, 5.45, 16.48], [0.0, 7.61, 17.54], [0.0, 9.24, 17.94], [0.0, 4.88, 18.47], [1.73, 6.32, 19.22], [-0.01, 6.55, 19.78], [-0.02, 8.17, 20.19], [-0.02, 5.72, 21.23], [6.91, 9.26, 21.97], [1.75, 8.1, 22.57], [1.89, 5.64, 23.6], [1.84, 7.23, 24.0], [0.27, 7.4, 24.85], [1.74, 10.29, 6.89], [3.47, 10.53, 7.54], [3.47, 12.08, 8.02], [3.47, 9.61, 8.94], [6.93, 3.94, 9.7], [5.2, 2.8, 10.41], [1.74, 9.6, 11.44], [1.74, 11.22, 11.85], [3.47, 11.47, 12.4], [5.2, 3.66, 13.14], [6.94, 3.93, 13.68], [1.73, 10.18, 14.07], [3.47, 12.34, 15.13], [1.73, 11.2, 15.81], [3.47, 10.07, 16.48], [5.2, 2.99, 17.54], [5.2, 4.62, 17.94], [1.73, 9.5, 18.47], [3.47, 10.94, 19.22], [1.73, 11.2, 19.74], [5.2, 3.58, 20.12], [1.73, 10.36, 21.18], [0.03, 9.19, 21.92], [3.46, 12.79, 22.52], [3.39, 10.3, 23.48], [3.4, 11.86, 23.91], [5.2, 3.01, 24.57], [1.74, 1.05, 6.89], [0.0, 10.53, 7.54], [3.47, 2.84, 8.02], [0.0, 9.61, 8.94], [3.47, 3.94, 9.7], [1.74, 2.8, 10.41], [-1.73, 9.6, 11.44], [1.74, 1.97, 11.85], [3.47, 2.22, 12.4], [1.73, 3.66, 13.14], [3.47, 3.93, 13.68], [1.73, 0.94, 14.07], [3.47, 3.1, 15.13], [1.73, 1.96, 15.81], [0.0, 10.07, 16.48], [1.73, 2.99, 17.54], [1.73, 4.62, 17.94], [-1.73, 9.5, 18.47], [-0.0, 10.94, 19.22], [1.73, 1.93, 19.78], [1.7, 3.55, 20.19], [1.71, 1.09, 21.23], [-0.01, 0.05, 21.99], [3.44, 3.47, 22.48], [0.15, 10.28, 23.57], [3.53, 2.62, 23.92], [1.95, 2.81, 24.74], [3.47, 5.67, 6.89], [5.21, 5.91, 7.54], [5.21, 7.46, 8.02], [5.21, 4.99, 8.94], [5.2, 8.56, 9.7], [3.47, 7.42, 10.41], [3.47, 4.98, 11.44], [3.47, 6.6, 11.85], [5.2, 6.85, 12.4], [3.47, 8.28, 13.14], [5.2, 8.55, 13.68], [3.47, 5.56, 14.07], [5.2, 7.72, 15.13], [3.47, 6.58, 15.81], [5.2, 5.45, 16.48], [3.47, 7.61, 17.54], [3.47, 9.24, 17.94], [3.47, 4.88, 18.47], [5.2, 6.32, 19.22], [3.47, 6.58, 19.74], [3.47, 8.21, 20.11], [3.46, 5.76, 21.18], [1.75, 4.61, 21.91], [5.2, 8.18, 22.61], [5.12, 5.67, 23.51], [5.15, 7.22, 24.0], [3.49, 7.56, 24.7], [5.2, 10.29, 6.89], [-1.73, 5.91, 7.54], [-1.73, 7.46, 8.02], [-1.73, 4.99, 8.94], [-1.74, 8.56, 9.7], [5.2, 12.05, 10.41], [5.2, 9.6, 11.44], [5.2, 11.22, 11.85], [-1.73, 6.85, 12.4], [5.2, 12.91, 13.14], [-1.73, 8.55, 13.68], [5.2, 10.18, 14.07], [-1.73, 7.72, 15.13], [5.2, 11.2, 15.81], [-1.73, 5.45, 16.48], [5.2, 12.23, 17.54], [5.2, 13.86, 17.94], [5.2, 9.5, 18.47], [-1.73, 6.32, 19.22], [5.2, 11.21, 19.77], [5.23, 12.82, 20.22], [5.23, 10.38, 21.22], [3.46, 9.19, 21.84], [-1.65, 8.24, 22.94], [-1.79, 5.73, 23.76], [-1.85, 7.27, 24.29], [5.03, 12.15, 24.6], [6.94, 5.67, 6.89], [0.0, 1.29, 7.54], [0.0, 2.84, 8.02], [0.0, 0.37, 8.94], [-0.0, 3.94, 9.7], [6.94, 7.42, 10.41], [6.94, 4.98, 11.44], [6.94, 6.6, 11.85], [0.0, 2.22, 12.4], [6.94, 8.28, 13.14], [0.0, 3.93, 13.68], [6.94, 5.56, 14.07], [0.0, 3.1, 15.13], [6.94, 6.58, 15.81], [0.0, 0.83, 16.48], [6.94, 7.61, 17.54], [6.94, 9.24, 17.94], [6.94, 4.88, 18.47], [-0.0, 1.7, 19.22], [6.94, 6.59, 19.77], [6.96, 8.21, 20.2], [6.97, 5.78, 21.22], [5.18, 4.6, 21.84], [-0.02, 3.63, 22.91], [-0.03, 1.15, 23.78], [-0.09, 2.7, 24.28], [6.77, 7.45, 24.72], [5.0, 10.26, 42.87], [-0.06, 6.02, 42.88], [0.05, 3.65, 43.5], [-2.03, 7.34, 43.51], [-2.25, 8.64, 41.38], [-0.97, 2.82, 41.38], [1.43, 7.21, 41.26], [5.33, 8.38, 41.26], [5.11, 9.81, 39.17], [0.32, 6.28, 39.17], [0.12, 3.75, 39.25], [-2.04, 7.22, 39.25], [-2.23, 8.62, 37.14], [-0.94, 2.83, 37.14], [1.46, 7.22, 37.14], [5.35, 8.35, 37.14], [5.14, 9.77, 35.06], [0.36, 6.29, 35.05], [0.16, 3.76, 35.06], [-2.02, 7.19, 35.06], [-2.23, 8.62, 32.97], [-0.94, 2.83, 32.97], [1.46, 7.22, 32.97], [5.35, 8.35, 32.97], [5.12, 9.84, 30.96], [0.33, 6.26, 30.91], [0.15, 3.73, 30.86], [-2.03, 7.24, 30.86], [-2.22, 8.76, 28.81], [-0.98, 2.78, 28.77], [1.44, 7.2, 28.84], [5.36, 8.32, 28.95], [5.12, 10.13, 27.28], [0.37, 6.22, 26.8], [-0.01, 3.75, 26.67], [-1.91, 7.26, 26.81], [2.4, 3.33, 42.87], [6.01, 3.71, 42.88], [2.65, 10.59, 43.5], [4.04, 5.03, 43.51], [3.82, 6.33, 41.38], [1.63, 9.75, 41.38], [7.5, 4.9, 41.26], [-0.74, 10.69, 41.26], [2.51, 2.88, 39.17], [6.39, 3.97, 39.17], [2.72, 10.69, 39.25], [4.03, 4.91, 39.25], [3.84, 6.31, 37.14], [1.66, 9.76, 37.14], [7.53, 4.91, 37.14], [-0.72, 10.66, 37.14], [2.54, 2.84, 35.06], [6.43, 3.98, 35.05], [2.76, 10.69, 35.06], [4.05, 4.88, 35.06], [3.84, 6.31, 32.97], [1.66, 9.76, 32.97], [7.53, 4.91, 32.97], [-0.72, 10.66, 32.97], [2.54, 2.85, 30.9], [6.44, 3.99, 30.89], [2.74, 10.7, 30.89], [4.06, 4.87, 30.92], [3.82, 6.31, 28.84], [1.66, 9.71, 28.79], [7.5, 4.87, 28.76], [2.78, 1.51, 28.76], [2.4, 3.26, 26.98], [5.95, 3.64, 27.13], [2.79, 10.49, 26.72], [4.04, 5.08, 26.72]], "relaxed_positions_A": [[0.0, 5.67, 6.89], [1.74, 5.91, 7.54], [1.74, 7.46, 8.02], [1.74, 4.99, 8.94], [1.73, 8.56, 9.7], [0.0, 7.42, 10.41], [0.0, 4.98, 11.44], [0.0, 6.6, 11.85], [1.73, 6.85, 12.4], [0.0, 8.28, 13.14], [1.73, 8.55, 13.68], [0.0, 5.56, 14.07], [1.73, 7.72, 15.13], [0.0, 6.58, 15.81], [1.73, 5.45, 16.48], [0.0, 7.61, 17.54], [0.0, 9.24, 17.94], [0.0, 4.88, 18.47], [1.73, 6.32, 19.22], [-0.0, 6.55, 19.78], [-0.02, 8.17, 20.18], [-0.02, 5.72, 21.23], [6.91, 9.26, 21.97], [1.75, 8.09, 22.55], [1.89, 5.63, 23.6], [1.85, 7.22, 23.99], [0.3, 7.4, 24.84], [1.74, 10.29, 6.89], [3.47, 10.53, 7.54], [3.47, 12.08, 8.02], [3.47, 9.61, 8.94], [6.93, 3.94, 9.7], [5.2, 2.8, 10.41], [1.74, 9.6, 11.44], [1.74, 11.22, 11.85], [3.47, 11.47, 12.4], [5.2, 3.66, 13.14], [6.94, 3.93, 13.68], [1.73, 10.18, 14.07], [3.47, 12.34, 15.13], [1.73, 11.2, 15.81], [3.47, 10.07, 16.48], [5.2, 2.99, 17.54], [5.2, 4.62, 17.94], [1.73, 9.5, 18.47], [3.47, 10.94, 19.22], [1.73, 11.2, 19.74], [5.21, 3.59, 20.11], [1.73, 10.37, 21.18], [0.04, 9.18, 21.92], [3.45, 12.78, 22.51], [3.37, 10.28, 23.47], [3.37, 11.85, 23.9], [5.19, 3.01, 24.57], [1.74, 1.05, 6.89], [0.0, 10.53, 7.54], [3.47, 2.84, 8.02], [0.0, 9.61, 8.94], [3.47, 3.94, 9.7], [1.74, 2.8, 10.41], [-1.73, 9.6, 11.44], [1.74, 1.97, 11.85], [3.47, 2.22, 12.4], [1.73, 3.66, 13.14], [3.47, 3.93, 13.68], [1.73, 0.94, 14.07], [3.47, 3.1, 15.13], [1.73, 1.96, 15.81], [0.0, 10.07, 16.48], [1.73, 2.99, 17.54], [1.73, 4.62, 17.94], [-1.73, 9.5, 18.47], [0.0, 10.94, 19.22], [1.73, 1.93, 19.78], [1.7, 3.55, 20.18], [1.71, 1.09, 21.23], [-0.01, 0.05, 21.99], [3.44, 3.46, 22.46], [0.14, 10.26, 23.56], [3.52, 2.61, 23.91], [1.96, 2.82, 24.73], [3.47, 5.67, 6.89], [5.21, 5.91, 7.54], [5.21, 7.46, 8.02], [5.21, 4.99, 8.94], [5.2, 8.56, 9.7], [3.47, 7.42, 10.41], [3.47, 4.98, 11.44], [3.47, 6.6, 11.85], [5.2, 6.85, 12.4], [3.47, 8.28, 13.14], [5.2, 8.55, 13.68], [3.47, 5.56, 14.07], [5.2, 7.72, 15.13], [3.47, 6.58, 15.81], [5.2, 5.45, 16.48], [3.47, 7.61, 17.54], [3.47, 9.24, 17.94], [3.47, 4.88, 18.47], [5.2, 6.32, 19.22], [3.47, 6.59, 19.74], [3.47, 8.22, 20.11], [3.46, 5.77, 21.18], [1.75, 4.61, 21.91], [5.2, 8.16, 22.59], [5.12, 5.66, 23.5], [5.14, 7.22, 23.98], [3.5, 7.57, 24.7], [5.2, 10.29, 6.89], [-1.73, 5.91, 7.54], [-1.73, 7.46, 8.02], [-1.73, 4.99, 8.94], [-1.74, 8.56, 9.7], [5.2, 12.05, 10.41], [5.2, 9.6, 11.44], [5.2, 11.22, 11.85], [-1.73, 6.85, 12.4], [5.2, 12.91, 13.14], [-1.73, 8.55, 13.68], [5.2, 10.18, 14.07], [-1.73, 7.72, 15.13], [5.2, 11.2, 15.81], [-1.73, 5.45, 16.48], [5.2, 12.23, 17.54], [5.2, 13.86, 17.94], [5.2, 9.5, 18.47], [-1.73, 6.32, 19.22], [5.2, 11.22, 19.77], [5.23, 12.82, 20.22], [5.23, 10.38, 21.22], [3.46, 9.19, 21.84], [-1.67, 8.25, 22.94], [-1.81, 5.74, 23.76], [-1.88, 7.28, 24.29], [5.01, 12.15, 24.6], [6.94, 5.67, 6.89], [0.0, 1.29, 7.54], [0.0, 2.84, 8.02], [0.0, 0.37, 8.94], [-0.0, 3.94, 9.7], [6.94, 7.42, 10.41], [6.94, 4.98, 11.44], [6.94, 6.6, 11.85], [0.0, 2.22, 12.4], [6.94, 8.28, 13.14], [0.0, 3.93, 13.68], [6.94, 5.56, 14.07], [0.0, 3.1, 15.13], [6.94, 6.58, 15.81], [0.0, 0.83, 16.48], [6.94, 7.61, 17.54], [6.94, 9.24, 17.94], [6.94, 4.88, 18.47], [0.0, 1.7, 19.22], [6.94, 6.6, 19.77], [6.95, 8.21, 20.2], [6.96, 5.78, 21.22], [5.18, 4.6, 21.83], [-0.03, 3.63, 22.91], [-0.03, 1.16, 23.78], [-0.1, 2.71, 24.29], [6.76, 7.47, 24.72], [5.01, 10.26, 42.88], [-0.06, 6.02, 42.88], [0.05, 3.66, 43.51], [-2.03, 7.34, 43.52], [-2.24, 8.64, 41.39], [-0.96, 2.82, 41.39], [1.43, 7.21, 41.26], [5.34, 8.38, 41.26], [5.12, 9.81, 39.18], [0.32, 6.28, 39.18], [0.13, 3.76, 39.25], [-2.04, 7.22, 39.25], [-2.23, 8.62, 37.15], [-0.93, 2.83, 37.15], [1.47, 7.23, 37.15], [5.36, 8.35, 37.15], [5.15, 9.78, 35.06], [0.37, 6.29, 35.06], [0.17, 3.76, 35.06], [-2.02, 7.19, 35.06], [-2.23, 8.62, 32.98], [-0.93, 2.83, 32.98], [1.47, 7.23, 32.98], [5.36, 8.35, 32.98], [5.12, 9.83, 30.96], [0.33, 6.26, 30.92], [0.16, 3.73, 30.87], [-2.02, 7.23, 30.87], [-2.22, 8.76, 28.83], [-0.98, 2.78, 28.78], [1.45, 7.2, 28.85], [5.37, 8.33, 28.94], [5.13, 10.13, 27.25], [0.39, 6.24, 26.78], [-0.01, 3.76, 26.66], [-1.9, 7.27, 26.8], [2.4, 3.33, 42.88], [6.01, 3.71, 42.88], [2.65, 10.59, 43.51], [4.04, 5.03, 43.52], [3.83, 6.33, 41.39], [1.64, 9.75, 41.39], [7.5, 4.9, 41.26], [-0.73, 10.69, 41.26], [2.52, 2.88, 39.18], [6.39, 3.97, 39.18], [2.73, 10.69, 39.25], [4.03, 4.91, 39.25], [3.84, 6.31, 37.15], [1.67, 9.76, 37.15], [7.54, 4.92, 37.15], [-0.72, 10.66, 37.15], [2.54, 2.84, 35.06], [6.44, 3.98, 35.06], [2.77, 10.69, 35.06], [4.05, 4.88, 35.06], [3.84, 6.31, 32.98], [1.67, 9.76, 32.98], [7.54, 4.92, 32.98], [-0.72, 10.66, 32.98], [2.54, 2.85, 30.91], [6.45, 4.0, 30.9], [2.75, 10.71, 30.9], [4.06, 4.87, 30.93], [3.83, 6.31, 28.85], [1.67, 9.71, 28.81], [7.5, 4.87, 28.75], [2.79, 1.5, 28.77], [2.41, 3.24, 26.98], [5.95, 3.64, 27.12], [2.78, 10.48, 26.72], [4.03, 5.09, 26.72]], "largest_force_eV_per_A": 0.03}, "run_times": ["structure search with the learned potential PET-MAD and D3 (234 atoms): 721 s on 16 vCPUs (AMD EPYC).", "r²SCAN+rVV10 potentials and edges of a bulk crystal in our DFT code, 2 runs (4 to 9 atoms): 5 to 6 s each on 16 vCPUs (AMD EPYC, Intel Xeon).", "HSE06 band edges of a bulk crystal in our DFT code, 2 runs (4 to 9 atoms): 11 to 23 s each on 16 vCPUs (Intel Xeon).", "r²SCAN+rVV10 relaxation of a slab in our DFT code, 3 runs (72 to 234 atoms): 47 to 349 s each on 16 vCPUs (AMD EPYC).", "r²SCAN+rVV10 single point of a slab in our DFT code, 3 runs (72 to 234 atoms): 24 to 245 s each on 16 vCPUs (AMD EPYC, Intel Xeon)."]}